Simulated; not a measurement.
{"material": "Pm-3m Ni₃Si(100) on I-42m Cu₂WS₄(001)", "family": "metals on semiconductors and insulators", "design": {"substrate": "Cu2WS4", "film": "Ni3Si", "fit": 1}, "method": "One abrupt interface between two stoichiometric slabs in vacuum, at 0 K, with the film strained to the substrate. Indices are on the axes of each space group's standard setting. Each crystal was relaxed beforehand in r²SCAN+rVV10 in VASP. The learned potential PET-MAD ranked its faces and endings, and with D3 chose the arrangement, and but for magnetic metals and some other magnets set the film's thinning and inner displacements and each slab's far face, which DFT holds as they are. r²SCAN+rVV10 in our DFT code (PAW, 480 eV, dipole correction) relaxed up to 6 Å on each side of the interface, and the same atoms of each slab alone, for up to three pairs of endings. The values are those of the pair with the highest work of separation less the cost of its two cuts, which is the potential's less what the bare slabs gain in DFT. Band edges are those of the unstrained bulk crystals in HSE06, plus any spin–orbit shift from r²SCAN in VASP, lined up by the atoms' potentials in each slab's middle, and followed to the interface along any field there.", "check_against_measurements": {"summary": "The barriers were compared with published measurements on 249 pairs, whatever face was measured and with a pair's two barriers related by its measured gap, and were 0.45 eV off for electrons and 0.53 for holes (root mean square), with the largest misses on wide gaps. Their differences between two substrates under one metal beat predicting none, though for electrons only narrowly without the gaps of over 5 eV, but those between two metals on one substrate didn't: they were 0.44 eV off against 0.38, though 70% of those measured at 0.2 eV or more had the right sign. The works were compared with those of 62 pairs, mostly from liquid drops on ceramics or glass and then raised by 28% (the median by which the solid metals' calculated surface energies exceed their liquids' measured surface tensions), and were 0.76 J/m² too high on average, most of all on nitrides, SiC and diamond, and their differences were worse than predicting none (1.04 against 0.54 J/m²). The dipole is unchecked. Where two metals' barriers were calculated to differ by 0.65 eV or more, the measured difference was typically a third of that, so a ranking of metals is the calculation's, and may not hold in real contacts. The 25 electron barriers that were calculated at 0.6 eV or less, with 1.5 eV or more for holes, were 0.5 eV too low on average. About a fifth of the library was added after this comparison: most of its magnets, ordered alloys and semimetals, every crystal of over 24 atoms, and those with Pr, Nd or a noble gas. Eleven electron barriers with those metals, seven of them Cr's, were then 0.77 eV off, or 0.43 without Cr on BN, which was 2.2 eV too low. Three more were stopped unfinished.", "properties": {"electron barrier": {"bar": "missed, with an error in a change of substrate of 0.63 eV, against a bar of 0.40 and 1.31 for predicting no change", "least_change_taken_as_resolved": "0.65 eV"}, "hole barrier": {"bar": "missed, with an error in a change of substrate of 0.80 eV, against a bar of 0.40 and 1.71 for predicting no change", "least_change_taken_as_resolved": "0.8 eV"}}, "failed": {"a barrier's change between two metals on one substrate": "an error of 0.44 eV, against a bar of 0.40 and 0.38 for predicting no change", "work of separation": "an error in a change of 1.04 J/m², against a bar of 0.45 and 0.54 for predicting no change"}}, "known_limit": "Against measurements of liquid metals on crystals with a gap, this method's works of separation did worse than predicting no change. They are those of ideal, clean faces, and can be many times the measured ones, above all on diamond, SiC and nitrides. Our DFT code often warns that a k-mesh, which is shifted off Γ, lacks the crystal's symmetry. For 107 bulk crystals with that warning, the HSE06 gaps were within 0.1 eV of VASP's. Its effect on the slabs is untested.", "warnings": ["Nothing tests how far the two crystals would react in time, or whether this interface could be grown. Other faces, endings or oxygen contents can give very different values."], "substrate": {"formula": "Cu2WS4", "space_group": "I-42m", "lattice_lengths_A": [5.397, 5.397, 10.104], "face": "(001)", "cells_in_the_ending": 1, "outer_planes_before_relaxing": "S₂, Cu₂W at 1.3 Å, S₂ at 2.6 Å", "on_the_relaxed_bare_face": "each element's outermost atom lies at a depth of 0.0 Å for S, 1.3 Å for W and 1.3 Å for Cu", "hse06_gap_eV": 2.3, "r2scan_rvv10_gap_without_spin_orbit_coupling_eV": 1.61, "spin_orbit_coupling_included": true, "bare_ionisation_energy_eV": 6.32, "bare_electron_affinity_eV": 4.02}, "film": {"formula": "Ni3Si", "space_group": "Pm-3m", "lattice_lengths_A": [3.458, 3.458, 3.458], "face": "(100)", "cells_in_the_ending": 1, "outer_planes_before_relaxing": "Ni₂, NiSi at 1.7 Å", "on_the_relaxed_bare_face": "each element's outermost atom lies at a depth of 0.0 Å for Ni and 1.6 Å for Si", "note": "The lattice lengths are the unstrained crystal's, and the bare levels the strained film's.", "bare_work_function_eV": 5.09}, "fit": "5 cells of Ni₃Si(100) on 2 of Cu₂WS₄(001), with [02-1] along [110], in 58.3 Å² and 136 atoms; the film is strained by −1.3% and −1.3% in the plane and +1.3% along its normal", "values": {"electron_barrier_eV": 0.95, "hole_barrier_eV": 1.35, "work_of_separation_J_per_m2": 2.01, "shortest_distance_across_A": 2.09, "interface_dipole_eV": 0.12}, "standard_errors": {}, "definitions": {"electron_barrier_eV": "The substrate's conduction edge less the Fermi level.", "hole_barrier_eV": "The Fermi level less the substrate's valence edge.", "work_of_separation_J_per_m2": "The energy to part the interface into two relaxed slabs, with the film still strained.", "shortest_distance_across_A": "The shortest distance between an atom of the substrate and one of the film.", "interface_dipole_eV": "How far joining raises the film's levels against the substrate's, from where a common vacuum level puts them."}, "search": ["the learned potential PET-MAD, with D3's dispersion, relaxed 32 placings of 2 pairs of endings, and has a work of separation of 2.19 J/m² for this one", "Cu₂WS₄ ends, before relaxing and in one cell of its face, in S₂, Cu₂W at 1.3 Å, S₂ at 2.6 Å", "Ni₃Si ends, before relaxing and in one cell of its face, in Ni₂, NiSi at 1.7 Å"], "other_endings": ["in the same DFT with Ni₃Si ending in NiSi, Ni₂ at 1.7 Å, which ranks 1.29 J/m² behind: electron barrier 0.58 eV, hole barrier 1.72 eV, dipole −0.05 eV and work of separation 0.71 J/m², with a bare work function of 4.55 eV for Ni₃Si and Ni–S nearest across (its joined cell's furthest atom, of S, moved 0.52 Å)"], "bonding": "shortest distance across 2.09 Å (Ni–S, the film's atom first); contacts within 1.17 times their covalent radii and 0.7 Å of both atoms' shortest: Ni–S 22.3 per nm² at 2.09–2.44 Å, Ni–W 6.9 per nm² at 2.64–2.76 Å, Ni–Cu 6.9 per nm² at 2.66–2.75 Å", "structure": {"cell_A": [[5.397, 5.397, 0.0], [-5.397, 5.397, 0.0], [0.0, 0.0, 44.8]], "symbols": "S S Cu Cu W S S S S Cu Cu W S S S S Cu Cu W S S S S Cu Cu W S S S S Cu Cu W S S S S Cu Cu W S S S S Cu Cu W S S S S Cu Cu W S S Ni Si Ni Ni Ni Si Ni Ni Ni Si Ni Ni Ni Si Ni Ni Ni Si Ni Ni Ni Si Ni Ni Ni Si Ni Ni Ni Si Ni Ni Ni Si Ni Ni Ni Si Ni Ni Ni Si Ni Ni Ni Si Ni Ni Ni Si Ni Ni Ni Si Ni Ni Ni Si Ni Ni Ni Si Ni Ni Ni Si Ni Ni Ni Si Ni Ni Ni Si Ni Ni Ni Si Ni Ni", "substrate_atoms": 56, "positions_from_the_learned_potential_A": [[-1.41, 9.38, 6.75], [1.41, 1.41, 6.75], [0.0, 2.69, 8.05], [-2.7, 5.4, 8.05], [2.7, 2.7, 8.04], [1.41, 3.98, 9.34], [-1.42, 6.81, 9.34], [1.29, 1.29, 11.87], [4.11, 4.11, 11.87], [-2.7, 5.4, 13.16], [0.0, 2.7, 13.16], [0.0, 0.0, 13.16], [-1.29, 6.69, 14.45], [1.29, 4.11, 14.45], [3.99, 3.99, 16.92], [1.41, 1.41, 16.92], [0.0, 2.7, 18.21], [-2.7, 5.4, 18.21], [-2.7, 8.1, 18.21], [1.41, 3.99, 19.5], [-1.41, 6.81, 19.5], [-4.21, 6.47, 21.73], [4.13, 4.14, 22.07], [-2.75, 5.23, 22.81], [0.18, 2.75, 22.73], [-0.02, 0.04, 23.37], [-1.92, 6.81, 24.25], [1.52, 3.91, 24.22], [-1.41, 3.99, 6.75], [1.41, 6.81, 6.75], [0.0, 8.09, 8.05], [2.7, 5.4, 8.05], [2.7, 8.1, 8.04], [1.41, 9.38, 9.34], [3.98, 6.81, 9.34], [1.29, 6.69, 11.87], [-1.29, 4.11, 11.87], [2.7, 5.4, 13.16], [0.0, 8.1, 13.16], [0.0, 5.4, 13.16], [4.11, 6.69, 14.45], [-4.11, 4.11, 14.45], [-1.41, 3.99, 16.92], [1.41, 6.81, 16.92], [0.0, 8.1, 18.21], [2.7, 5.4, 18.21], [2.7, 8.1, 18.21], [1.41, 9.38, 19.5], [-1.41, 1.41, 19.5], [1.08, 6.82, 22.07], [-1.11, 4.27, 21.73], [2.66, 5.59, 23.06], [-0.18, 8.13, 23.55], [-0.07, 5.42, 23.38], [-1.42, 1.76, 24.02], [-3.7, 3.84, 24.35], [-0.24, 2.63, 38.05], [-1.31, 4.79, 37.91], [0.3, 4.25, 36.27], [-1.86, 3.17, 36.27], [-0.24, 2.63, 34.52], [-1.31, 4.79, 34.51], [0.3, 4.25, 32.78], [-1.86, 3.17, 32.78], [-0.24, 2.63, 31.03], [-1.32, 4.79, 31.03], [0.3, 4.25, 29.29], [-1.86, 3.17, 29.3], [-0.27, 2.63, 27.57], [-1.34, 4.78, 27.54], [0.24, 4.25, 25.89], [-1.89, 3.16, 25.76], [-2.39, 6.95, 38.05], [1.92, 3.71, 37.91], [-1.86, 8.57, 36.27], [1.38, 2.09, 36.27], [-2.4, 6.95, 34.52], [1.92, 3.71, 34.51], [-1.86, 8.57, 32.78], [1.38, 2.09, 32.78], [-2.4, 6.95, 31.03], [1.92, 3.71, 31.03], [-1.86, 8.56, 29.29], [1.37, 2.09, 29.29], [-2.41, 6.93, 27.57], [1.94, 3.7, 27.56], [-1.8, 8.53, 25.8], [1.38, 2.14, 25.82], [4.08, 4.79, 38.05], [3.0, 6.95, 37.91], [-0.78, 1.01, 36.27], [2.46, 5.33, 36.27], [4.08, 4.79, 34.52], [3.0, 6.95, 34.51], [-0.78, 1.01, 32.78], [2.46, 5.33, 32.78], [4.08, 4.79, 31.03], [3.0, 6.95, 31.03], [-0.78, 1.01, 29.29], [2.46, 5.33, 29.3], [4.06, 4.77, 27.55], [2.98, 6.95, 27.51], [-0.79, 0.99, 25.87], [2.45, 5.27, 25.77], [-3.47, 3.71, 38.05], [-4.55, 5.87, 37.91], [-2.94, 5.33, 36.27], [0.3, 9.65, 36.27], [-3.48, 3.71, 34.52], [-4.55, 5.87, 34.51], [-2.94, 5.33, 32.78], [0.3, 9.65, 32.78], [-3.48, 3.71, 31.03], [-4.56, 5.87, 31.03], [-2.94, 5.33, 29.3], [0.3, 9.65, 29.28], [-3.46, 3.74, 27.55], [-4.55, 5.89, 27.52], [-2.93, 5.38, 25.74], [0.27, 9.7, 25.82], [0.84, 5.87, 38.05], [-0.23, 8.03, 37.91], [1.38, 7.49, 36.27], [-0.78, 6.41, 36.27], [0.84, 5.87, 34.52], [-0.23, 8.03, 34.51], [1.38, 7.49, 32.78], [-0.78, 6.41, 32.78], [0.84, 5.87, 31.03], [-0.24, 8.03, 31.03], [1.39, 7.5, 29.29], [-0.77, 6.41, 29.28], [0.88, 5.88, 27.57], [-0.23, 8.04, 27.53], [1.34, 7.5, 25.82], [-0.71, 6.36, 25.89]], "relaxed_positions_A": [[-1.41, 9.38, 6.75], [1.41, 1.41, 6.75], [0.0, 2.69, 8.05], [-2.7, 5.4, 8.05], [2.7, 2.7, 8.04], [1.41, 3.98, 9.34], [-1.42, 6.81, 9.34], [1.29, 1.29, 11.87], [4.11, 4.11, 11.87], [-2.7, 5.4, 13.16], [0.0, 2.7, 13.16], [0.0, 0.0, 13.16], [-1.29, 6.69, 14.45], [1.29, 4.11, 14.45], [3.99, 3.99, 16.92], [1.41, 1.41, 16.92], [0.0, 2.7, 18.21], [-2.7, 5.4, 18.21], [-2.7, 8.1, 18.21], [1.41, 3.99, 19.5], [-1.41, 6.81, 19.5], [-4.19, 6.42, 21.72], [4.08, 4.11, 22.12], [-2.8, 5.13, 22.84], [0.28, 2.81, 22.63], [-0.06, 0.05, 23.38], [-2.12, 6.85, 24.38], [1.52, 3.95, 24.22], [-1.41, 3.99, 6.75], [1.41, 6.81, 6.75], [0.0, 8.09, 8.05], [2.7, 5.4, 8.05], [2.7, 8.1, 8.04], [1.41, 9.38, 9.34], [3.98, 6.81, 9.34], [1.29, 6.69, 11.87], [-1.29, 4.11, 11.87], [2.7, 5.4, 13.16], [0.0, 8.1, 13.16], [0.0, 5.4, 13.16], [4.11, 6.69, 14.45], [-4.11, 4.11, 14.45], [-1.41, 3.99, 16.92], [1.41, 6.81, 16.92], [0.0, 8.1, 18.21], [2.7, 5.4, 18.21], [2.7, 8.1, 18.21], [1.41, 9.38, 19.5], [-1.41, 1.41, 19.5], [1.05, 6.95, 22.15], [-1.08, 4.35, 21.75], [2.67, 5.69, 23.08], [-0.26, 8.15, 23.68], [-0.01, 5.46, 23.46], [-1.33, 1.82, 23.99], [-3.59, 3.78, 24.46], [-0.24, 2.62, 38.08], [-1.31, 4.77, 37.95], [0.3, 4.23, 36.31], [-1.86, 3.15, 36.31], [-0.24, 2.62, 34.56], [-1.31, 4.77, 34.55], [0.3, 4.23, 32.82], [-1.86, 3.15, 32.82], [-0.24, 2.61, 31.07], [-1.32, 4.77, 31.07], [0.31, 4.23, 29.31], [-1.85, 3.15, 29.31], [-0.24, 2.59, 27.58], [-1.32, 4.75, 27.58], [0.25, 4.21, 25.92], [-1.89, 3.12, 25.8], [-2.39, 6.93, 38.08], [1.92, 3.69, 37.95], [-1.86, 8.55, 36.31], [1.38, 2.08, 36.31], [-2.4, 6.93, 34.56], [1.92, 3.69, 34.55], [-1.86, 8.55, 32.82], [1.38, 2.07, 32.82], [-2.4, 6.93, 31.07], [1.92, 3.69, 31.07], [-1.86, 8.55, 29.31], [1.38, 2.07, 29.32], [-2.39, 6.91, 27.59], [1.94, 3.68, 27.57], [-1.78, 8.53, 25.83], [1.41, 2.09, 25.79], [4.08, 4.77, 38.08], [3.0, 6.93, 37.95], [-0.78, 1.0, 36.31], [2.46, 5.31, 36.31], [4.08, 4.77, 34.56], [3.0, 6.93, 34.55], [-0.78, 1.0, 32.82], [2.46, 5.31, 32.82], [4.08, 4.77, 31.07], [3.0, 6.93, 31.07], [-0.78, 0.99, 29.31], [2.46, 5.31, 29.32], [4.07, 4.77, 27.57], [2.98, 6.93, 27.52], [-0.77, 0.96, 25.84], [2.45, 5.26, 25.79], [-3.47, 3.69, 38.08], [-4.55, 5.85, 37.95], [-2.94, 5.31, 36.31], [0.3, 9.63, 36.31], [-3.48, 3.69, 34.56], [-4.55, 5.85, 34.55], [-2.94, 5.31, 32.82], [0.3, 9.63, 32.82], [-3.48, 3.69, 31.07], [-4.55, 5.85, 31.07], [-2.94, 5.31, 29.33], [0.29, 9.63, 29.31], [-3.49, 3.71, 27.58], [-4.56, 5.87, 27.56], [-2.92, 5.33, 25.83], [0.27, 9.71, 25.78], [0.84, 5.85, 38.08], [-0.23, 8.01, 37.95], [1.38, 7.47, 36.31], [-0.78, 6.39, 36.31], [0.84, 5.85, 34.56], [-0.23, 8.01, 34.55], [1.38, 7.47, 32.82], [-0.78, 6.39, 32.82], [0.84, 5.85, 31.07], [-0.24, 8.01, 31.07], [1.39, 7.48, 29.32], [-0.76, 6.39, 29.31], [0.87, 5.88, 27.58], [-0.23, 8.02, 27.57], [1.31, 7.46, 25.79], [-0.73, 6.32, 25.85]], "largest_force_eV_per_A": 0.062}, "run_times": ["structure search with the learned potential PET-MAD and D3 (136 atoms): 272 s on 16 vCPUs (AMD EPYC).", "r²SCAN+rVV10 potentials and edges of a bulk crystal in our DFT code (7 atoms): 9 s on 16 vCPUs (AMD EPYC).", "HSE06 band edges of a bulk crystal in our DFT code (7 atoms): 12 s on 16 vCPUs (AMD EPYC).", "r²SCAN+rVV10 relaxation of a slab in our DFT code, 5 runs (56 to 136 atoms): 36 to 292 s each on 16 vCPUs (AMD EPYC, Intel Xeon).", "r²SCAN+rVV10 single point of a slab in our DFT code, 5 runs (56 to 136 atoms): 48 to 331 s each on 16 vCPUs (AMD EPYC)."]}